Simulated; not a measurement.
{"material": "P-31m Ta₂N(0001) on P6₃/mmc GaS(0001)", "family": "metals on semiconductors and insulators", "design": {"substrate": "GaS", "film": "Ta2N", "fit": 1}, "method": "One abrupt interface between two stoichiometric slabs in vacuum, at 0 K, with the film strained to the substrate. Indices are on the axes of each space group's standard setting. Each crystal was relaxed beforehand in r²SCAN+rVV10 in VASP. The learned potential PET-MAD ranked its faces and endings, and with D3 chose the arrangement, and but for magnetic metals and some other magnets set the film's thinning and inner displacements and each slab's far face, which DFT holds as they are. r²SCAN+rVV10 in our DFT code (PAW, 480 eV, dipole correction) relaxed up to 6 Å on each side of the interface, and the same atoms of each slab alone, for up to three pairs of endings. The values are those of the pair with the highest work of separation less the cost of its two cuts, which is the potential's less what the bare slabs gain in DFT. Band edges are those of the unstrained bulk crystals in HSE06, plus any spin–orbit shift from r²SCAN in VASP, lined up by the atoms' potentials in each slab's middle, and followed to the interface along any field there.", "check_against_measurements": {"summary": "The barriers were compared with published measurements on 249 pairs, whatever face was measured and with a pair's two barriers related by its measured gap, and were 0.45 eV off for electrons and 0.53 for holes (root mean square), with the largest misses on wide gaps. Their differences between two substrates under one metal beat predicting none, though for electrons only narrowly without the gaps of over 5 eV, but those between two metals on one substrate didn't: they were 0.44 eV off against 0.38, though 70% of those measured at 0.2 eV or more had the right sign. The works were compared with those of 62 pairs, mostly from liquid drops on ceramics or glass and then raised by 28% (the median by which the solid metals' calculated surface energies exceed their liquids' measured surface tensions), and were 0.76 J/m² too high on average, most of all on nitrides, SiC and diamond, and their differences were worse than predicting none (1.04 against 0.54 J/m²). The dipole is unchecked. Where two metals' barriers were calculated to differ by 0.65 eV or more, the measured difference was typically a third of that, so a ranking of metals is the calculation's, and may not hold in real contacts. The 25 electron barriers that were calculated at 0.6 eV or less, with 1.5 eV or more for holes, were 0.5 eV too low on average. About a fifth of the library was added after this comparison: most of its magnets, ordered alloys and semimetals, every crystal of over 24 atoms, and those with Pr, Nd or a noble gas. Eleven electron barriers with those metals, seven of them Cr's, were then 0.77 eV off, or 0.43 without Cr on BN, which was 2.2 eV too low. Three more were stopped unfinished.", "properties": {"electron barrier": {"bar": "missed, with an error in a change of substrate of 0.63 eV, against a bar of 0.40 and 1.31 for predicting no change", "least_change_taken_as_resolved": "0.65 eV"}, "hole barrier": {"bar": "missed, with an error in a change of substrate of 0.80 eV, against a bar of 0.40 and 1.71 for predicting no change", "least_change_taken_as_resolved": "0.8 eV"}}, "failed": {"a barrier's change between two metals on one substrate": "an error of 0.44 eV, against a bar of 0.40 and 0.38 for predicting no change", "work of separation": "an error in a change of 1.04 J/m², against a bar of 0.45 and 0.54 for predicting no change"}}, "known_limit": "Against measurements of liquid metals on crystals with a gap, this method's works of separation did worse than predicting no change. They are those of ideal, clean faces, and can be many times the measured ones, above all on diamond, SiC and nitrides.", "warnings": ["Nothing tests how far the two crystals would react in time, or whether this interface could be grown. Other faces, endings or oxygen contents can give very different values."], "caution": "Some of these results are doubtful; see the notes after them.", "substrate": {"formula": "GaS", "space_group": "P6_3/mmc", "lattice_lengths_A": [3.578, 3.578, 15.471], "face": "(0001)", "cells_in_the_ending": 1, "outer_planes_before_relaxing": "S, Ga at 1.1 Å", "on_the_relaxed_bare_face": "each element's outermost atom lies at a depth of 0.0 Å for S and 1.1 Å for Ga", "hse06_gap_eV": 2.28, "r2scan_rvv10_gap_without_spin_orbit_coupling_eV": 1.82, "spin_orbit_coupling_included": true, "bare_ionisation_energy_eV": 6.06, "bare_electron_affinity_eV": 3.79}, "film": {"formula": "Ta2N", "space_group": "P-31m", "lattice_lengths_A": [5.279, 5.279, 4.923], "face": "(0001)", "cells_in_the_ending": 1, "outer_planes_before_relaxing": "Ta₃, N at 1.2 Å, Ta₃ at 2.4 Å", "on_the_relaxed_bare_face": "each element's outermost atom lies at a depth of 0.0 Å for Ta and 1.1 Å for N", "note": "The lattice lengths are the unstrained crystal's, and the bare levels the strained film's.", "bare_work_function_eV": 4.89}, "fit": "3 cells of Ta₂N(0001) on 7 of GaS(0001), with [01-10] along [5-4-10], in 77.6 Å² and 165 atoms; the film is strained by +3.5% and +3.5% in the plane and −3.6% along its normal", "values": {"electron_barrier_eV": 1.49, "hole_barrier_eV": 0.79, "work_of_separation_J_per_m2": 2.07, "shortest_distance_across_A": 2.38, "interface_dipole_eV": -0.39}, "standard_errors": {}, "definitions": {"electron_barrier_eV": "The substrate's conduction edge less the Fermi level.", "hole_barrier_eV": "The Fermi level less the substrate's valence edge.", "work_of_separation_J_per_m2": "The energy to part the interface into two relaxed slabs, with the film still strained.", "shortest_distance_across_A": "The shortest distance between an atom of the substrate and one of the film.", "interface_dipole_eV": "How far joining raises the film's levels against the substrate's, from where a common vacuum level puts them."}, "search": ["the learned potential PET-MAD, with D3's dispersion, relaxed 64 placings of 3 pairs of endings, and has a work of separation of 2.35 J/m² for this one", "GaS ends, before relaxing and in one cell of its face, in S, Ga at 1.1 Å", "Ta₂N ends, before relaxing and in one cell of its face, in Ta₃, N at 1.2 Å, Ta₃ at 2.4 Å"], "other_endings": [], "bonding": "shortest distance across 2.38 Å (Ta–S, the film's atom first); contacts within 1.17 times their covalent radii and 0.7 Å of both atoms' shortest: Ta–S 24.5 per nm² at 2.38–2.62 Å, Ta–Ga 1.3 per nm² at 3.09 Å", "structure": {"cell_A": [[-1.789, 9.297, 0.0], [-7.157, -6.198, 0.0], [0.0, 0.0, 50.4]], "symbols": "S Ga Ga S S Ga Ga S S Ga Ga S S Ga Ga S S Ga Ga S S Ga Ga S S Ga Ga S S Ga Ga S S Ga Ga S S Ga Ga S S Ga Ga S S Ga Ga S S Ga Ga S S Ga Ga S S Ga Ga S S Ga Ga S S Ga Ga S S Ga Ga S S Ga Ga S S Ga Ga S S Ga Ga S N N Ta Ta Ta N Ta Ta Ta N N Ta Ta Ta N Ta Ta Ta N N Ta Ta Ta N Ta Ta Ta N N Ta Ta Ta N Ta Ta Ta N N Ta Ta Ta N Ta Ta Ta N N Ta Ta Ta N Ta Ta Ta N N Ta Ta Ta N Ta Ta Ta N N Ta Ta Ta N Ta Ta Ta N N Ta Ta Ta N Ta Ta Ta", "substrate_atoms": 84, "positions_from_the_learned_potential_A": [[-5.37, -1.03, 7.63], [-3.58, -2.06, 8.71], [-3.58, -2.07, 11.16], [-5.37, -1.03, 12.24], [-3.58, -2.07, 15.39], [-5.37, -1.03, 16.46], [-5.37, -1.03, 18.9], [-3.58, -2.07, 19.97], [-5.37, -1.03, 23.12], [-3.58, -2.06, 24.2], [-4.27, 6.8, 26.35], [-6.08, -1.47, 28.4], [-7.16, 2.07, 7.63], [-5.37, 1.04, 8.71], [-5.37, 1.03, 11.16], [-7.16, 2.07, 12.24], [-5.37, 1.03, 15.39], [-7.16, 2.07, 16.46], [-7.16, 2.07, 18.9], [-5.37, 1.03, 19.97], [-7.16, 2.07, 23.12], [-5.37, 1.04, 24.23], [-5.1, 2.0, 26.56], [-6.49, 1.68, 28.52], [-3.58, 2.07, 7.63], [-1.79, 1.04, 8.71], [-1.79, 1.03, 11.16], [-3.58, 2.07, 12.24], [-1.79, 1.03, 15.39], [-3.58, 2.07, 16.46], [-3.58, 2.07, 18.9], [-1.79, 1.03, 19.97], [-3.58, 2.07, 23.12], [-1.84, 1.01, 24.19], [-1.91, 0.16, 26.47], [-3.53, 0.78, 28.27], [-5.37, 5.17, 7.63], [-3.58, 4.13, 8.71], [-3.58, 4.13, 11.16], [-5.37, 5.16, 12.24], [-3.58, 4.13, 15.39], [-5.37, 5.16, 16.46], [-5.37, 5.16, 18.9], [-3.58, 4.13, 19.97], [-5.37, 5.16, 23.12], [-3.52, 4.11, 24.18], [-4.13, 4.31, 26.53], [-6.86, 4.62, 28.38], [-7.16, -4.13, 7.63], [-7.16, 4.13, 8.71], [-7.15, 4.13, 11.16], [-7.16, -4.13, 12.24], [-7.16, 4.13, 15.39], [-7.16, -4.13, 16.46], [-7.16, -4.13, 18.9], [-7.16, 4.13, 19.97], [-7.16, -4.13, 23.12], [-7.13, 4.15, 24.19], [-7.96, 3.64, 26.45], [-0.67, 1.88, 27.58], [-1.79, 5.17, 7.63], [-7.16, -2.06, 8.71], [-7.15, -2.07, 11.16], [-1.79, 5.16, 12.24], [-7.16, -2.07, 15.39], [-1.79, 5.16, 16.46], [-1.79, 5.16, 18.9], [-7.16, -2.07, 19.97], [-1.79, 5.16, 23.12], [-7.2, -2.07, 24.16], [-7.68, -2.09, 26.71], [-2.55, 4.2, 28.39], [-1.79, -1.03, 7.63], [-1.79, 7.23, 8.71], [-1.79, 7.23, 11.16], [-1.79, -1.03, 12.24], [-1.79, 7.23, 15.39], [-1.79, -1.03, 16.46], [-1.79, -1.03, 18.9], [-1.79, 7.23, 19.97], [-1.79, -1.03, 23.12], [-1.77, 7.23, 24.34], [-1.84, 7.56, 26.92], [-2.94, -2.4, 28.62], [-2.99, -2.44, 42.77], [-0.6, -0.37, 42.77], [-7.78, 3.01, 41.91], [-1.74, 1.02, 41.91], [-3.04, 7.26, 41.91], [-3.59, 0.67, 40.75], [-8.36, 1.36, 39.57], [-7.17, -4.85, 39.57], [-2.4, -0.71, 39.57], [-2.99, -2.43, 38.38], [-0.61, -0.36, 38.38], [-7.77, 3.07, 37.18], [-1.8, 1.01, 37.18], [-3.0, 7.22, 37.18], [-3.59, 0.67, 36.01], [-8.36, 1.36, 34.83], [-7.17, -4.84, 34.84], [-2.4, -0.71, 34.83], [-2.99, -2.43, 33.64], [-0.6, -0.36, 33.65], [-7.77, 3.07, 32.43], [-1.81, 1.01, 32.47], [-2.97, 7.2, 32.47], [-3.57, 0.65, 31.3], [-8.4, 1.42, 30.03], [-7.13, -4.86, 29.93], [-2.31, -0.62, 30.09], [-6.57, 1.7, 42.77], [-4.18, 3.76, 42.77], [-2.42, 4.05, 41.91], [-5.31, 5.15, 41.91], [-4.83, 2.1, 41.91], [-5.38, -4.5, 40.75], [-2.99, 2.39, 39.57], [-3.59, 5.48, 39.57], [-5.98, 3.42, 39.57], [-6.57, 1.7, 38.38], [-4.19, 3.77, 38.38], [-2.4, 4.1, 37.18], [-5.37, 5.14, 37.18], [-4.79, 2.05, 37.18], [-5.38, -4.5, 36.01], [-2.99, 2.39, 34.83], [-3.6, 5.49, 34.83], [-5.97, 3.42, 34.83], [-6.58, 1.7, 33.63], [-4.2, 3.76, 33.64], [-2.41, 4.1, 32.47], [-5.38, 5.15, 32.46], [-4.77, 2.01, 32.45], [-5.41, -4.52, 31.3], [-2.91, 2.4, 30.07], [-3.56, 5.53, 30.19], [-5.93, 3.37, 30.18], [-1.2, 2.73, 42.77], [-5.97, -1.4, 42.77], [-4.21, -1.12, 41.91], [-7.1, -0.01, 41.91], [-6.62, -3.07, 41.91], [-1.8, 5.83, 40.75], [-4.78, -2.77, 39.57], [-5.38, 0.32, 39.57], [-7.76, -1.75, 39.57], [-1.2, 2.73, 38.38], [-5.98, -1.4, 38.38], [-4.19, -1.06, 37.18], [-7.16, -0.02, 37.18], [-6.58, -3.11, 37.18], [-1.8, 5.83, 36.01], [-4.78, -2.77, 34.83], [-5.38, 0.32, 34.82], [-7.76, -1.74, 34.83], [-1.2, 2.73, 33.64], [-5.97, -1.4, 33.62], [-4.17, -1.08, 32.43], [-7.17, -0.03, 32.42], [-6.6, -3.12, 32.41], [-1.77, 5.87, 31.29], [-4.85, -2.88, 30.02], [-5.29, 0.28, 30.03], [-7.79, -1.73, 30.14]], "relaxed_positions_A": [[-5.37, -1.03, 7.63], [-3.58, -2.06, 8.71], [-3.58, -2.07, 11.16], [-5.37, -1.03, 12.24], [-3.58, -2.07, 15.39], [-5.37, -1.03, 16.46], [-5.37, -1.03, 18.9], [-3.58, -2.07, 19.97], [-5.37, -1.03, 23.12], [-3.58, -2.05, 24.18], [-4.32, 6.77, 26.33], [-6.05, -1.39, 28.41], [-7.16, 2.07, 7.63], [-5.37, 1.04, 8.71], [-5.37, 1.03, 11.16], [-7.16, 2.07, 12.24], [-5.37, 1.03, 15.39], [-7.16, 2.07, 16.46], [-7.16, 2.07, 18.9], [-5.37, 1.03, 19.97], [-7.16, 2.07, 23.12], [-5.38, 1.05, 24.22], [-5.04, 1.95, 26.54], [-6.52, 1.75, 28.5], [-3.58, 2.07, 7.63], [-1.79, 1.04, 8.71], [-1.79, 1.03, 11.16], [-3.58, 2.07, 12.24], [-1.79, 1.03, 15.39], [-3.58, 2.07, 16.46], [-3.58, 2.07, 18.9], [-1.79, 1.03, 19.97], [-3.58, 2.07, 23.12], [-1.84, 1.02, 24.16], [-1.9, 0.18, 26.47], [-3.53, 0.82, 28.28], [-5.37, 5.17, 7.63], [-3.58, 4.13, 8.71], [-3.58, 4.13, 11.16], [-5.37, 5.16, 12.24], [-3.58, 4.13, 15.39], [-5.37, 5.16, 16.46], [-5.37, 5.16, 18.9], [-3.58, 4.13, 19.97], [-5.37, 5.16, 23.12], [-3.51, 4.12, 24.19], [-4.15, 4.29, 26.52], [-6.84, 4.69, 28.36], [-7.16, -4.13, 7.63], [-7.16, 4.13, 8.71], [-7.15, 4.13, 11.16], [-7.16, -4.13, 12.24], [-7.16, 4.13, 15.39], [-7.16, -4.13, 16.46], [-7.16, -4.13, 18.9], [-7.16, 4.13, 19.97], [-7.16, -4.13, 23.12], [-7.12, 4.14, 24.18], [-7.98, 3.72, 26.44], [-0.67, 1.96, 27.54], [-1.79, 5.17, 7.63], [-7.16, -2.06, 8.71], [-7.15, -2.07, 11.16], [-1.79, 5.16, 12.24], [-7.16, -2.07, 15.39], [-1.79, 5.16, 16.46], [-1.79, 5.16, 18.9], [-7.16, -2.07, 19.97], [-1.79, 5.16, 23.12], [-7.19, -2.06, 24.18], [-7.76, -2.0, 26.69], [-2.58, 4.23, 28.4], [-1.79, -1.03, 7.63], [-1.79, 7.23, 8.71], [-1.79, 7.23, 11.16], [-1.79, -1.03, 12.24], [-1.79, 7.23, 15.39], [-1.79, -1.03, 16.46], [-1.79, -1.03, 18.9], [-1.79, 7.23, 19.97], [-1.79, -1.03, 23.12], [-1.77, 7.22, 24.37], [-1.89, 7.62, 27.02], [-2.96, -2.33, 28.62], [-3.01, -2.41, 42.81], [-0.62, -0.34, 42.81], [-7.8, 3.04, 41.95], [-1.75, 1.05, 41.95], [-3.06, 7.29, 41.95], [-3.6, 0.69, 40.79], [-8.38, 1.38, 39.61], [-7.18, -4.82, 39.61], [-2.41, -0.69, 39.61], [-3.01, -2.41, 38.42], [-0.63, -0.34, 38.42], [-7.79, 3.1, 37.22], [-1.81, 1.04, 37.22], [-3.02, 7.24, 37.22], [-3.61, 0.69, 36.05], [-8.38, 1.37, 34.84], [-7.18, -4.82, 34.86], [-2.43, -0.69, 34.86], [-3.02, -2.41, 33.64], [-0.62, -0.34, 33.64], [-7.8, 3.08, 32.4], [-1.82, 1.04, 32.46], [-3.01, 7.22, 32.45], [-3.58, 0.69, 31.29], [-8.43, 1.5, 30.05], [-7.13, -4.78, 29.95], [-2.25, -0.56, 30.08], [-6.59, 1.72, 42.81], [-4.2, 3.79, 42.81], [-2.43, 4.07, 41.95], [-5.33, 5.18, 41.95], [-4.85, 2.12, 41.95], [-5.39, -4.47, 40.79], [-3.01, 2.42, 39.61], [-3.61, 5.51, 39.61], [-5.99, 3.44, 39.61], [-6.59, 1.73, 38.42], [-4.21, 3.79, 38.42], [-2.42, 4.13, 37.22], [-5.39, 5.17, 37.22], [-4.8, 2.08, 37.22], [-5.4, -4.47, 36.05], [-3.02, 2.41, 34.86], [-3.59, 5.51, 34.86], [-6.01, 3.46, 34.85], [-6.59, 1.73, 33.63], [-4.21, 3.78, 33.65], [-2.44, 4.12, 32.45], [-5.42, 5.16, 32.46], [-4.79, 2.04, 32.46], [-5.42, -4.48, 31.3], [-2.95, 2.45, 30.1], [-3.61, 5.54, 30.17], [-5.91, 3.42, 30.15], [-1.22, 2.76, 42.81], [-5.99, -1.38, 42.81], [-4.22, -1.09, 41.95], [-7.12, 0.01, 41.95], [-6.64, -3.04, 41.95], [-1.82, 5.86, 40.79], [-4.8, -2.75, 39.61], [-5.4, 0.35, 39.61], [-7.78, -1.72, 39.61], [-1.22, 2.76, 38.42], [-5.99, -1.37, 38.42], [-4.21, -1.04, 37.22], [-7.18, 0.01, 37.22], [-6.59, -3.08, 37.22], [-1.82, 5.86, 36.05], [-4.8, -2.75, 34.85], [-5.39, 0.34, 34.85], [-7.79, -1.71, 34.85], [-1.22, 2.76, 33.65], [-6.0, -1.38, 33.62], [-4.21, -1.05, 32.39], [-7.22, 0.01, 32.42], [-6.62, -3.09, 32.41], [-1.8, 5.88, 31.24], [-4.85, -2.82, 30.03], [-5.35, 0.35, 30.04], [-7.79, -1.74, 30.11]], "largest_force_eV_per_A": 0.043}, "notes_on_the_results": {"warnings": ["The joined cell has rearranged, moving an atom of S in GaS by 2.0 Å, and another search could end elsewhere.", "The crystals have begun to react or mix, and the values include that. These atoms have lost at least half of their shortest bonds to their own crystal, and are bonded to the other: 3 S of GaS (from Ga to Ta)."]}, "run_times": ["structure search with the learned potential PET-MAD and D3 (165 atoms): 344 s on 16 vCPUs (Intel Xeon).", "r²SCAN+rVV10 potentials and edges of a bulk crystal in our DFT code (8 atoms): 5 s on 16 vCPUs (AMD EPYC).", "HSE06 band edges of a bulk crystal in our DFT code (8 atoms): 5 s on 16 vCPUs (AMD EPYC).", "r²SCAN+rVV10 relaxation of a slab in our DFT code, 3 runs (81 to 165 atoms): 29 to 437 s each on 16 vCPUs (AMD EPYC, Intel Xeon).", "r²SCAN+rVV10 single point of a slab in our DFT code (165 atoms): 197 s on 60 vCPUs (AMD EPYC).", "r²SCAN+rVV10 single point of a slab in our DFT code, 2 runs (81 to 84 atoms): 38 to 101 s each on 16 vCPUs (AMD EPYC, Intel Xeon)."]}